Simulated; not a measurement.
{"material": "amorphous As₁₅Ge₁₀Sb₁₀Te₆₅", "family": "chalcogenide glasses", "design": {"Ge": 10, "As": 15, "Sb": 10, "Si": 0, "Ga": 0, "chalcogens": {"Te": 100}}, "nominal_atomic_percent": {"As": 15, "Ge": 10, "Sb": 10, "Te": 65.0}, "method": "One small cell of this glass, which a learned potential quenched from the melt. r²SCAN-D3 in the DFT code relaxed the atoms without spin, in a cell whose volume the potential had set, and HSE06 was run on the result. A gap lies between a cell's highest filled and lowest empty levels at Γ. The gap without tail states leaves about four orbitals per hundred atoms out of each band. The formation energy is from the elements' crystals, with no correction. The quench is many orders of magnitude faster than any real melt's, and the glass has no hydrogen or pores, so a deposited film may be denser or lighter. This composition may crystallise or unmix when it is really melted. In tests r²SCAN-D3 lowered the potential's resting cells by 20 to 75 meV/atom, so the potential's structures are approximate.", "check_against_measurements": "None of these values has been checked against measurements.", "atoms_in_the_cell": {"As": 12, "Ge": 8, "Sb": 8, "Te": 52}, "shows_crystalline_order": false, "formation_energy_ev_per_atom": 0.052, "r2scan_gap_ev": 0.644, "r2scan_gap_without_tail_states_ev": 1.114, "hse06_gap_ev": 0.945, "hse06_gap_without_tail_states_ev": 1.462, "relaxation": {"converged": true, "steps": 26, "energy_change_ev": -3.446, "largest_force_left_ev_per_angstrom": 0.041}, "structure_from_the_learned_potential": {"cubic_cell_side_angstrom": 13.961, "positions_angstrom": {"As": [[1.186, 7.805, 13.326], [3.266, 0.855, 2.925], [7.203, 9.895, 2.898], [8.709, 6.348, 5.704], [9.184, 4.612, 11.485], [13.058, 7.596, 11.981], [2.012, 11.476, 4.644], [2.013, 5.206, 4.87], [5.905, 12.47, 13.723], [1.372, 7.038, 6.471], [13.578, 4.515, 4.773], [9.043, 2.21, 8.149]], "Ge": [[12.951, 9.925, 6.921], [6.632, 2.294, 7.588], [0.823, 1.36, 2.997], [1.872, 3.592, 13.792], [8.582, 2.621, 4.123], [11.68, 13.615, 7.964], [7.827, 12.999, 12.244], [6.492, 1.647, 5.166]], "Sb": [[5.718, 11.636, 7.556], [9.049, 1.476, 0.668], [11.357, 0.743, 11.437], [1.492, 11.633, 0.77], [1.254, 1.744, 10.063], [4.036, 4.55, 9.839], [0.336, 11.467, 10.756], [6.132, 7.943, 9.688]], "Te": [[7.379, 1.494, 11.329], [11.381, 11.998, 10.012], [11.133, 10.564, 2.951], [9.83, 3.839, 6.143], [2.556, 9.837, 12.306], [8.724, 11.814, 3.859], [4.503, 2.912, 3.97], [5.458, 0.748, 9.362], [12.568, 2.02, 8.88], [11.975, 6.235, 0.06], [13.226, 12.46, 6.244], [6.657, 0.187, 1.63], [9.32, 13.913, 6.878], [6.944, 9.212, 6.56], [13.914, 0.27, 12.509], [6.268, 4.84, 8.043], [3.295, 1.426, 13.215], [11.22, 3.654, 12.892], [10.407, 9.309, 7.036], [9.899, 8.22, 9.574], [5.415, 10.629, 10.527], [10.68, 6.506, 3.965], [10.472, 1.165, 3.079], [3.166, 10.349, 6.898], [0.151, 9.077, 9.107], [6.619, 5.927, 4.128], [6.047, 6.799, 12.305], [5.98, 12.959, 4.872], [13.831, 3.226, 1.47], [1.946, 13.037, 8.964], [4.565, 8.26, 5.476], [1.001, 4.564, 11.544], [2.075, 6.689, 2.705], [5.448, 3.176, 13.182], [3.059, 13.837, 5.404], [8.755, 6.832, 12.831], [0.044, 1.994, 5.429], [13.752, 9.26, 1.193], [3.407, 7.255, 9.384], [7.952, 4.321, 2.236], [12.083, 9.924, 12.873], [3.689, 5.122, 0.941], [2.496, 3.308, 7.87], [10.702, 5.562, 9.518], [13.571, 13.062, 2.51], [8.174, 11.328, 10.282], [0.072, 8.665, 4.836], [9.448, 8.374, 2.253], [13.215, 5.636, 7.15], [10.099, 12.934, 13.638], [7.082, 10.172, 0.294], [3.478, 10.751, 2.557]]}}, "structure_relaxed_by_dft": {"cubic_cell_side_angstrom": 13.961, "positions_angstrom": {"As": [[1.107, 7.439, 13.24], [3.153, 0.8, 2.995], [7.348, 9.838, 3.002], [8.296, 6.386, 5.336], [9.163, 4.752, 11.713], [12.959, 7.511, 11.944], [1.918, 11.388, 4.591], [2.051, 5.161, 5.111], [5.922, 12.533, 13.532], [1.476, 6.993, 6.672], [13.563, 4.674, 4.965], [8.813, 1.849, 8.49]], "Ge": [[12.9, 9.739, 7.247], [6.609, 2.21, 7.402], [0.801, 1.551, 2.912], [2.124, 3.92, 13.775], [8.511, 2.605, 3.852], [11.681, 13.525, 8.071], [7.92, 12.891, 12.107], [6.457, 1.59, 4.96]], "Sb": [[5.643, 11.607, 7.073], [9.16, 1.501, 0.582], [11.299, 0.498, 11.618], [1.635, 11.711, 0.734], [1.267, 1.403, 10.736], [3.995, 4.343, 9.578], [0.558, 11.149, 11.214], [6.431, 7.749, 9.455]], "Te": [[7.857, 1.346, 11.041], [11.448, 11.993, 10.175], [11.313, 10.824, 4.472], [9.537, 4.054, 5.797], [2.668, 9.374, 12.37], [8.361, 12.161, 3.642], [4.505, 2.891, 3.774], [4.766, 1.021, 8.803], [12.495, 1.815, 9.01], [11.922, 6.238, 0.132], [13.322, 12.277, 6.503], [6.462, 0.665, 1.023], [9.327, 13.794, 6.939], [6.885, 9.173, 6.333], [13.764, 0.374, 12.936], [6.072, 4.728, 7.679], [3.289, 1.74, 12.991], [11.276, 3.784, 13.017], [10.3, 9.389, 7.295], [9.956, 8.305, 9.926], [5.556, 10.394, 10.165], [10.382, 6.585, 3.825], [10.429, 1.053, 3.069], [3.112, 10.369, 6.723], [0.312, 8.99, 9.364], [6.354, 6.097, 3.58], [6.233, 7.069, 12.336], [5.729, 12.985, 4.364], [0.133, 3.664, 1.523], [2.147, 12.873, 9.668], [4.595, 7.915, 4.961], [1.241, 5.174, 11.644], [2.381, 6.734, 3.044], [5.497, 4.368, 12.407], [2.743, 13.797, 5.398], [8.98, 6.939, 13.172], [13.663, 2.057, 5.222], [13.723, 9.632, 1.316], [3.693, 7.157, 9.291], [7.979, 3.994, 1.77], [12.023, 9.719, 13.106], [3.97, 5.444, 0.884], [2.606, 2.387, 7.683], [10.494, 5.587, 9.54], [13.738, 13.124, 2.48], [8.235, 11.278, 10.083], [13.808, 8.468, 5.129], [9.992, 9.131, 2.621], [13.661, 5.226, 7.548], [9.98, 12.678, 13.725], [6.713, 10.155, 0.393], [3.467, 10.616, 2.593]]}}, "run_times": ["a learned potential's quench at 0.5 K/ps in LAMMPS, 4 melts to a run, 4 runs (400 atoms): 4,345 to 8,242 s each on 4 vCPUs (AMD EPYC).", "a learned potential's quench of 6 small cells in LAMMPS (80 atoms): 189 s on 4 vCPUs (AMD EPYC).", "r²SCAN-D3 relaxation, 6 runs (80 atoms): 123 to 259 s each on 16 vCPUs (AMD EPYC).", "r²SCAN-D3 single point, 6 runs (80 atoms): 9 to 28 s each on 16 vCPUs (AMD EPYC, Intel Xeon).", "HSE06 single point, 6 runs (80 atoms): 30 to 75 s each on 16 vCPUs (AMD EPYC, Intel Xeon)."]}